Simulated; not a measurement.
{"reaction": "MoH2Cl3 + BH3 → MoH3Cl2 + BH2Cl", "what": "Exchange of ligands in the gas: Cl on Mo changes places with H on the B of BH3.", "about": "One reaction of two uncharged molecules in the gas. The first is a precursor for atomic layer or chemical vapour deposition, a fragment of one or the product of its earlier exchanges, and the other a co-reactant, etchant, by-product or radical that it may meet. Such reactions run where doses overlap, and are only analogues of those on a surface. The reaction was listed by rule, so the same pair may react faster in another way, and its molecules may never have been made. Each is taken as a monomer, though some, such as BH3 and many of Al's, dimerise. Formulas show which atoms are joined, and no multiple bonds.", "method": {"program": "PySCF 2.15.1, in Gaussian basis sets with density fitting. Elements beyond Kr have scalar-relativistic core potentials, and lighter ones no relativity.", "search": "The learned potential OrbMol-v2 searched each molecule's shapes, conformers and spins. It sought the path from random guesses with the bonds half made, and by drawing the free molecules together, and followed each saddle down on both sides. Isomers of one complex are taken to interconvert freely.", "structures": "The lowest few forms of each molecule and the lowest path's saddles were relaxed in ωB97X-D3(BJ), in def2-TZVP with def2-SVP on C and H. So were that path's intermediates, and the reactants' complex and the deepest one where the potential binds them by over 34 kJ/mol, in one whole spin. That functional also gave the harmonic vibrations (by finite differences), the dipoles, the Mayer bond orders and the Hirshfeld charges, whose free atoms are spherical, spin-restricted Hartree–Fock ones.", "energies": "Single points on those structures in def2-TZVPD, with no counterpoise correction. ωB97M-V is the main method, and each molecule has the spin that is lowest in it. Open shells are unrestricted, and so is a singlet saddle, pair's complex or molecule with a partly filled d shell, where ωB97X-D3(BJ) finds that lower. Those states were tested for stability only in that functional, from which the others start. The d⁰ molecules of Cr, Ru and Os were tested too, unless a doubt says otherwise, but are taken as open shells only where all four functionals prefer that by 8 kJ/mol or more, since exact exchange favours it. Other singlet molecules are restricted and untested. r²SCAN has no exact exchange, and usually puts barriers too low. Spin–orbit coupling is left out, but for the levels of free O, OH and halogen atoms, which are from separate first-order PBE0 runs in our DFT code.", "CCSD(T)": "On restricted Hartree–Fock orbitals with a frozen core, in def2-TZVPP, plus MP2's change on going to def2-QZVPP. It isn't extrapolated to a complete basis. Transition metals' outer s and p shells, and the d shells of Ga to Br and In to I, are correlated in these valence bases with no counterpoise correction, which overbinds their saddles and complexes (by up to 26 kJ/mol, or 39%, in a few tests in MP2).", "thermal_terms": "Ideal gases at 1 bar, of rigid rotors with unscaled harmonic vibrations, each in one conformer. The entropy of modes under about 100 cm⁻¹ is damped by Grimme's formula. All the methods share these terms.", "rates": "Transition-state theory from the free reactants over each saddle, with Eckart's tunnelling. That is in series with their meeting, as hard spheres 5 Å across, and with the products' parting, by detailed balance with such a meeting (or for a single product, with its falling apart at kT/h). They're forward rates, in the limit of high pressure, with any complex in a steady state. An error of 10 kJ/mol changes one eightfold at 300 °C. The shared entropies' error can be tenfold too, and isn't in the spread."}, "known_errors": ["Against measurements on small molecules, ωB97M-V missed three of our five marks. Its reaction enthalpies are off by 7 kJ/mol on average (8%) in 27 cases with no transition metal, which passed, and by 20 (24%) in 14 with one, which missed. Its 16 rates of abstraction are off threefold on average, which passed. Its 12 other rates are off twentyfold, and their changes between like cases by 106%, which missed. The worst are its only two of transition metals: Ti(NMe2)4 with NH3 is ten million times too slow, for no known reason, and Fe(CO)4 with H2, which changes spin, 20,000 times too fast. Its 20 activation energies are off by 7 kJ/mol (42%), which missed. In that order CCSD(T), which lacks that Ti case, is off by 6%, 16%, elevenfold, eightfold and 21%. Four more cases have no calculated rate. Nearly all the rates are of silanes and germanes, and none is of Mo, W, Ru, Rh or Ir, nor of an exchange between centres, a silylation, an addition to an oxo or a transfer of O.", "In 47 random cases with a rate, most of them small, a separate search from other random starts gave one over ten times higher in 1 (2%), by 300,000 times, and over ten times lower in 2.", "DFT refines only the potential's lowest saddle for a stage, unless that fails. "], "molecules": {"MoH2Cl3": {"spin": "doublet", "reacting_bonds": ["Mo–Cl 2.25 Å, order 1.08"], "charges_e": ["Mo +0.56"], "dipole_D": 0.75, "symmetry_number": 1}, "BH3": {"spin": "singlet", "reacting_bonds": ["B–H 1.20 Å, order 0.98"], "charges_e": ["B +0.18"], "dipole_D": 0.0, "symmetry_number": 6}, "MoH3Cl2": {"spin": "doublet", "reacting_bonds": ["Mo–H 1.65 Å, order 0.95"], "charges_e": ["Mo +0.53"], "dipole_D": 0.46, "symmetry_number": 2}, "BH2Cl": {"spin": "singlet", "reacting_bonds": ["B–Cl 1.74 Å, order 1.32"], "charges_e": ["B +0.17"], "dipole_D": 0.64, "symmetry_number": 2}}, "reaction_enthalpy_at_298_K_kJ_mol": {"ωB97M-V": -1.8, "PW6B95-D3(BJ)": 2.9, "PBE0-D3(BJ)": 0.5, "r²SCAN-D4": 3.2, "CCSD(T)": 3.1, "range": "5.0 kJ/mol, of values near zero", "signs": "too near zero to tell"}, "of_which_zero_point_kJ_mol": 4.6, "reaction_entropy_at_298_K_J_mol_K": 2.7, "ωB97M-V_reaction_free_energy_at_1_bar_kJ_mol": {"100 °C": -3.1, "200 °C": -3.8, "300 °C": -4.4, "400 °C": -5.1}, "paths": [{"whole_spin": "doublet", "tries": 64, "path": "The lowest found. A lower one may exist.", "stages": [{"no_barrier": "On the potential the free reactants can fall together into the products' complex with no barrier. ωB97X-D3(BJ) single points at 24 places on that approach, from +1 to -115 kJ/mol over those molecules in their lowest spins, show none over 4 kJ/mol, though one between two of them wouldn't show, and that functional and basis tend to bind more than ωB97M-V does."}]}], "rates": {"no_saddle": "The methods enter only by the reaction's free energy, so their agreement says nothing of the rate's error.", "°C": [100, 200, 300, 400], "log10_rate_constant_cm3_per_molecule_and_s": {"ωB97M-V": [-9.4, -9.4, -9.3, -9.3], "PW6B95-D3(BJ)": [-9.8, -9.7, -9.6, -9.5], "PBE0-D3(BJ)": [-9.6, -9.5, -9.4, -9.4], "r²SCAN-D4": [-9.8, -9.7, -9.6, -9.5], "CCSD(T)": [-9.8, -9.7, -9.6, -9.5], "range": [0.4, 0.3, 0.3, 0.2]}, "ωB97M-V_log10_chance_per_collision": [-0.2, -0.2, -0.2, -0.2], "ωB97M-V_limited_at_300_°C_by": "the reactants' meeting, so this is only a ceiling, and the need to line up can make the real rate far lower"}, "doubts": ["Some of these results are doubtful; see the notes after them."], "notes_on_the_results": {"doubts": ["In DFT a doublet complex of the two, or a descent from their saddle, relaxed to a form with a new H–H bond, which isn't listed. So the pair may lose H2 instead of giving these products."]}, "run_times": ["search over shapes, conformers and spins, with the learned potential OrbMol-v2, 4 runs (4 to 6 atoms): 12 to 36 s each on 4 vCPUs (AMD EPYC).", "ωB97X-D3(BJ) relaxations and vibrations, and single points in four functionals, in PySCF, 4 runs (6 atoms): 450 to 1,041 s each on 16 vCPUs (AMD EPYC, Intel Xeon).", "search for forms with the ligands in other places, with the learned potential OrbMol-v2, 2 runs (6 atoms): 27 to 32 s each on 4 vCPUs (AMD EPYC).", "ωB97X-D3(BJ) relaxations and vibrations, and single points in four functionals, in PySCF, 2 runs (4 atoms): 14 to 18 s each on 4 vCPUs (AMD EPYC).", "search for a reaction's path, with the learned potential OrbMol-v2 (10 atoms): 251 s on 16 vCPUs (AMD EPYC).", "ωB97X-D3(BJ) single points along a path, in PySCF (10 atoms): 1,170 s on 8 vCPUs (AMD EPYC).", "ωB97X-D3(BJ) relaxation of a complex, in PySCF (10 atoms): 917 s on 8 vCPUs (AMD EPYC).", "CCSD(T) in a triple-zeta basis, and MP2 in that and a quadruple-zeta one, in PySCF, 2 runs (6 atoms): 633 to 1,511 s each on 8 vCPUs (AMD EPYC).", "CCSD(T) in a triple-zeta basis, and MP2 in that and a quadruple-zeta one, in PySCF, 2 runs (4 atoms): 5 to 42 s each on 4 vCPUs (AMD EPYC)."]}